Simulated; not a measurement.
{"formula": "Ag4ZnPd3O8", "space_group": "C2/m", "property": "magnetic ground state among collinear orders", "method": {"name": "r²SCAN", "program": "dft", "known_error": "On oxides and halides that come out as metals without a U in our tests, it told rightly whether a magnet has a net moment or is an antiferromagnet in 25 of 44, and gave moments to 32 of 38 that have no magnetic order. Its competing phases and elements may have used any of our builds. Put on one zero, their energies agreed within 0.13 meV per atom in nine of ten, but about one magnetic run in fifty ended in another state."}, "notes": ["The moments are spins alone, and a site's is that within a sphere whose radius is about 0.4 of its atom's shortest bond.", "A label such as Pd1 counts that element's sites, in the structure's order.", "The polarisation is averaged over about 0.1 eV.", "Without a U, r²SCAN can turn an insulating oxide or halide with moments into a metal.", "r²SCAN can give a metal moments that are too large, or that the real one lacks, and can choose the wrong order."], "caution": "Some of these results are doubtful; see the notes after them.", "structure": {"cell": {"a": 10.869, "b": 6.168, "c": 7.176, "beta": 119.62}, "sites": [["Ag", "2a", 0, 0, 0], ["Ag", "2b", 0, 0.5, 0], ["Ag", "4e", 0.25, 0.25, 0], ["Zn", "2c", 0, 0, 0.5], ["Pd", "2d", 0, 0.5, 0.5], ["Pd", "4f", 0.25, 0.25, 0.5], ["O", "4i", 0.1158, 0, 0.334], ["O", "4i", 0.375, 0, 0.6736], ["O", "8j", 0.14, 0.2572, 0.6613]], "relaxed_in": "r²SCAN", "starting_structure": "a guess, made by putting other elements into another crystal's structure, and relaxing or resizing it with learned potentials"}, "values": {"magnetic_order": "ferromagnetic", "kind_of_order_is_decided_in_this_method": false, "net_moment_μB_per_formula_unit": 0.78, "magnetisation_T": 0.043, "site_moments_μB": {"Pd1": 0.52, "Pd2": -0.04, "O2": 0.11}, "spin_polarisation_at_fermi_level_percent": 2, "list_of_orders": [{"order": "parallel spins", "energy_meV_per_magnetic_atom": 0}, {"order": "spins opposed in none of the Pd–Pd pairs at 3.11 Å and all at 6.48 Å (0.3 μB on Pd)", "energy_meV_per_magnetic_atom": 5.1}, {"order": "spins opposed in 2/3 of the Pd–Pd pairs at 3.11 Å and 2/3 at 6.48 Å", "energy_meV_per_magnetic_atom": 17.9}, {"order": "spins opposed in 2/3 of the Pd–Pd pairs at 3.11 Å and 1/3 at 6.48 Å", "energy_meV_per_magnetic_atom": 45}]}, "ground_state": {"method": "r²SCAN", "program": "dft", "energy_above_hull_meV_per_atom": 11}, "notes_on_the_results": {"notes": ["By their coarse meshes of k-points, the list's energies can be several meV off.", "The crystal's relaxation began in space group R-3m with 16 atoms in the primitive cell, and didn't keep that symmetry.", "The magnetic order is undecided, since the orders that were compared may have ended in different structures or states. The values are for the one that ends lowest.", "This is the lowest state found from ten collinear starts. The list's distances and energies, per magnetic atom, are from rougher runs with fewer k-points, on the structure relaxed from parallel spins. With the full k-points, and relaxed only where that promised a gain, the best other state lies 65 meV per magnetic atom higher. The list leaves out the state without moments, which lies at +62. The atoms that count as magnetic here are 1/3 of the Pd.", "The spins lie far apart for so large a coupling. So the final difference probably comes from a distortion or a state that only one of the orders reached."]}}